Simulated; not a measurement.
{"subject": "Diffusion of Sb in place of Si, with one Si vacancy, along the coincidence interface of tetragonal MoSi2(110) with Si-terminated 3C-SiC(111)", "series": ["Vacancies, alone or with a guest, diffusing along the coincidence interface of tetragonal MoSi2(110) with Si-terminated 3C-SiC(111), in which the moving element changes", "Diffusion of Sb in place of Si, with one Si vacancy, along interfaces of MoSi2 (C11b), in which the liner or cap changes"], "method": "Plane-wave PAW r²SCAN, at a cutoff of 450 eV, with no spin–orbit coupling, zero-point energy, tunnelling or entropy. The periodic cell has 144 sites and one defect, 9.0 Å from its images. Its size is fixed, as are the atoms at its second interface, 13.5 Å away through the MoSi2 and 10.5 Å on the other side. The perfect crystal's cell has 81 sites, and meshes that are about as dense. The perfect crystal's lowest form was also relaxed in r²SCAN in a cell of 432 sites. That changes its lowest energy by -0.36 eV in r²SCAN, -0.29 eV in PBEsol and -0.30 eV in RPBE, and the segregation energies count from there. The perfect crystal's barriers are still the smaller cell's. A learned potential proposed the defect's forms and the hops between them, some of several atoms at once, from 4.5 Å into the MoSi2, where heights are negative, to 1.0 Å beyond the interface. Any Si site of the SiC in that zone counted as the wire's do. The guest wasn't tried on the other sites of the SiC or inside that, where it may lie lower. An optimiser of ours then relaxed on r²SCAN's forces the forms that might be lowest, and the forms and saddles of the lowest routes, aiming at 0.03 eV/Å, on 6 k-points and with a Gaussian smearing of 0.25 eV. Those runs had no spin. It passed by those of the host's hops that the potential, corrected by the case's DFT results, put about 0.3 eV or more under their route's top. For some lesser hop it found only a path that stays under the route's top, and no saddle. Hops in which atoms pass from site to site in a ring round the cell, or that take an antisite about half its width from the rest of the defect, were left out. Each relaxed hop was traced from end to end, in steps that move no atom by more than about 1 Å, so a short one may have no points but its ends and its top. No frequencies were calculated. Each energy is a single point on 35 k-points, with a search for lower electronic states, extrapolated from a smearing of 0.15 eV. There the program solves a few k-points and interpolates to the rest, and the search's trials take a coarser mesh. The other methods are such single points on r²SCAN's deciding structures, on 35 k-points, scaled to their own volume of MoSi2: PBEsol (390 eV, lengths × 0.9978) and RPBE (390 eV, lengths × 1.0101). Lengths, charges and moments are r²SCAN's. A route is a chain of hops that carries Sb on without end, at least partly along the named direction, and its migration barrier is its highest point over that defect's lowest form. A guest and its vacancy or extra atom travel together, within about half the cell's width, so routes on which they part are left out. Of the host's atoms only Si was sent from site to site, so forms and routes with antisites weren't sought, though any that turned up count. They could raise or lower the barrier. Each migration barrier counts from the lowest state in its own cell, so where the interface binds the mover it can have a higher one than the crystal and still carry more.", "known_errors": "In random cases without a gap, a second search, twice as hard and on another potential, changed the easiest direction's value by 0.03 eV on average (2% of the mean value), and by over 0.1 eV in 4 of 32, and the other direction's by 0.02 eV on average (1% of the mean value), and by over 0.1 eV in 3 of 32. In tests, mostly of metals' grain boundaries, a new search in a cell of about twice the area changed the easiest direction's value by 0.15 eV on average (8% of the mean value), and by over 0.1 eV in 7 of 12, and the other direction's by 0.13 eV on average (6% of the mean value), and by over 0.1 eV in 3 of 11. One ordered boundary or interface at 0 K isn't a real one, which is more disordered and has many routes. In MoSi2 and WSi2 a defect's energy can converge slowly with the cell's size. So a weak binding's sign may differ at a lower coverage. ", "lab_check": "This sort missed its lab check, of activation energies along wires' interfaces. Differences between liners or caps were off by 0.39 eV, or 128% of their measured size. Real liners and caps are often amorphous, and ours are crystals.", "clean_interface": {"method": "r²SCAN", "surface_cells_of_wire_and_partner": [4, 9], "angle_between_their_shortest_lattice_vectors_deg": 0.1, "wire_strain_percent": 0, "partner_principal_strains_percent": [-2.0, -2.3], "wire_thickness_A": 13.5, "partner_thickness_A": 10.5, "wire_atoms_in_a_full_layer": 12, "wire_atoms_added_at_the_interface": 0, "wires_outer_layers": [{"atoms": 12, "spacing_from_the_partners_first_layer_A": 2.42}], "pairs_across_the_interface": {"Mo-C": {"shortest_A": 3.04}, "Mo-Si": {"shortest_A": 2.52, "within_3.18_A": {"pairs_per_nm2": 9.9, "mean_A": 2.78}}, "Si-C": {"shortest_A": 3.09}, "Si-Si": {"shortest_A": 2.34, "within_2.66_A": {"pairs_per_nm2": 2.8, "mean_A": 2.4}}}, "work_of_separation_J_m2": 3.28, "work_of_parting_one_layer_within_the_wire_J_m2": 4.05, "found_by": "learned potentials' searches over translations and the number of the wire's formula units, with the lowest forms relaxed in r²SCAN. The orientation and termination were chosen, and the interface was kept sharp."}, "in_the_perfect_crystal": [{"defect": "Sb in place of Si, with one Si vacancy", "searched": {"PET-MAD": {"starts": 42, "forms": 11, "paths": 18}, "r²SCAN": {"forms": 3, "paths": 2}}, "forms": [{"form": "A", "Sb": {"neighbours_A": {"Mo": [2.64, 2.64, 2.64, 2.64, 2.77], "Si": [2.78, 2.78, 2.78, 2.78, 3.22, 3.22, 3.22, 3.22]}, "next_atom_beyond_those_A": 3.99, "Voronoi_volume_A3": 16.2, "from_the_nearest_Si_site_A": 0.15, "Bader_charge_e": -0.09}, "emptiest_Si_site_before_it_was_emptied": {"neighbours_A": {"Si": [2.58, 2.63, 2.63, 2.63, 2.63, 3.2, 3.2, 3.2, 3.2], "Mo": [2.6, 2.6, 2.6, 2.6, 2.62]}, "next_atom_beyond_those_A": 4.11, "Voronoi_volume_A3": 13.4}, "nearest_atom_to_that_site_now_A": 2.42, "Sb_to_that_A": 2.42, "over_the_lowest_form_eV": {"r²SCAN": 0.0}}, {"form": "B", "Sb": {"neighbours_A": {"Mo": [2.6, 2.62, 2.72, 2.72, 2.86], "Si": [2.67, 2.67, 2.76, 2.82, 3.02, 3.02, 3.36, 3.36]}, "next_atom_beyond_those_A": 4.0, "Voronoi_volume_A3": 16.2, "from_the_nearest_Si_site_A": 0.24, "Bader_charge_e": -0.0}, "emptiest_Si_site_before_it_was_emptied": {"neighbours_A": {"Si": [2.58, 2.63, 2.63, 2.63, 2.63, 3.2, 3.2, 3.2, 3.2], "Mo": [2.6, 2.6, 2.6, 2.6, 2.62]}, "next_atom_beyond_those_A": 4.11, "Voronoi_volume_A3": 13.4}, "nearest_atom_to_that_site_now_A": 2.38, "Sb_to_that_A": 2.38, "over_the_lowest_form_eV": {"r²SCAN": 0.11}}, {"form": "C", "Sb": {"neighbours_A": {"Mo": [2.65, 2.66, 2.66, 2.7, 2.7], "Si": [2.68, 2.68, 2.7, 2.74, 2.74, 3.22, 3.22, 3.33]}, "next_atom_beyond_those_A": 4.02, "Voronoi_volume_A3": 14.7, "from_the_nearest_Si_site_A": 0.07, "Bader_charge_e": -0.09}, "emptiest_Si_site_before_it_was_emptied": {"neighbours_A": {"Si": [2.58, 2.63, 2.63, 2.63, 2.63, 3.2, 3.2, 3.2, 3.2], "Mo": [2.6, 2.6, 2.6, 2.6, 2.62]}, "next_atom_beyond_those_A": 4.11, "Voronoi_volume_A3": 13.4}, "nearest_atom_to_that_site_now_A": 2.47, "Sb_to_that_A": 3.14, "over_the_lowest_form_eV": {"r²SCAN": 0.6}}], "main_hops": [{"hop": 1, "between_forms": ["B", "B"], "atoms_that_move_A": [["Sb", 2.14]], "Sb_at_the_top": {"neighbours_A": {"Mo": [2.47, 2.47], "Si": [2.72, 2.72, 2.72, 2.72]}, "next_atom_beyond_those_A": 3.22, "Voronoi_volume_A3": 17.8, "Bader_charge_e": 0.09}, "top_over_its_two_ends_eV": {"r²SCAN": [0.73, 0.73]}, "top_over_the_lowest_form_eV": {"r²SCAN": 0.84}}, {"hop": 2, "between_forms": ["B", "C"], "atoms_that_move_A": [["Si", 2.46]], "Si_at_the_top": {"neighbours_A": {"Si": [2.35, 2.46], "Mo": [2.38, 2.46, 2.67], "Sb": [2.8]}, "next_atom_beyond_those_A": 3.03, "Voronoi_volume_A3": 16.4, "Bader_charge_e": -0.01}, "top_over_its_two_ends_eV": {"r²SCAN": [0.85, 0.37]}, "top_over_the_lowest_form_eV": {"r²SCAN": 0.97}}], "lowest_route_in_any_direction": {"hops_in_a_repeat": 10, "repeat_A": 4.53, "highest_hop": 2, "migration_barrier_eV": {"r²SCAN": 0.97, "PBEsol": 0.97, "RPBE": 0.89}}}], "at_the_interface": [{"defect": "Sb in place of Si, with one Si vacancy", "searched": {"PET-MAD": {"starts": 272, "forms": 221, "paths": 245}, "r²SCAN": {"forms": 31, "paths": 24, "further_tops_looked_at": 2}}, "forms": [{"form": "A", "Sb": {"height_A": -1.09, "neighbours_A": {"Si": [2.59, 2.82, 2.82, 2.88], "Mo": [2.66, 2.67, 2.7, 2.83]}, "next_atom_beyond_those_A": 3.27, "Voronoi_volume_A3": 18.0, "from_the_nearest_Si_site_A": 0.36, "Bader_charge_e": -0.3}, "emptiest_Si_site_before_it_was_emptied": {"height_A": -1.27, "neighbours_A": {"Si": [2.52, 2.56, 2.57, 2.62, 2.87, 2.93, 3.14, 3.18], "Mo": [2.58, 2.61, 2.63, 2.63], "C": [3.15]}, "next_atom_beyond_those_A": 3.47, "Voronoi_volume_A3": 14.1}, "nearest_atom_to_that_site_now_A": 2.29, "Sb_to_that_A": 2.29, "over_the_lowest_form_eV": {"r²SCAN": 0.0}}, {"form": "B", "Sb": {"height_A": -1.04, "neighbours_A": {"Si": [2.51, 2.77, 2.8, 2.83], "Mo": [2.65, 2.66, 2.81, 2.81]}, "next_atom_beyond_those_A": 3.19, "Voronoi_volume_A3": 18.0, "from_the_nearest_Si_site_A": 0.02, "Bader_charge_e": -0.23}, "emptiest_Si_site_before_it_was_emptied": {"height_A": -1.27, "neighbours_A": {"Si": [2.52, 2.56, 2.57, 2.62, 2.87, 2.93, 3.14, 3.18], "Mo": [2.58, 2.61, 2.63, 2.63], "C": [3.15]}, "next_atom_beyond_those_A": 3.47, "Voronoi_volume_A3": 14.1}, "nearest_atom_to_that_site_now_A": 2.39, "Sb_to_that_A": 2.62, "over_the_lowest_form_eV": {"r²SCAN": 0.09}}, {"form": "C", "Sb": {"height_A": -1.0, "neighbours_A": {"Si": [2.47, 2.85, 2.85, 2.9], "Mo": [2.68, 2.7, 2.76, 2.81]}, "next_atom_beyond_those_A": 3.28, "Voronoi_volume_A3": 18.1, "from_the_nearest_Si_site_A": 0.2, "Bader_charge_e": -0.28, "moment_muB": 0.02}, "emptiest_Si_site_before_it_was_emptied": {"height_A": -1.14, "neighbours_A": {"Mo": [2.58, 2.63, 2.63, 2.69], "Si": [2.58, 2.63, 2.66, 2.66, 2.69]}, "next_atom_beyond_those_A": 2.96, "Voronoi_volume_A3": 14.4}, "nearest_atom_to_that_site_now_A": 2.47, "Sb_to_that_A": 2.47, "over_the_lowest_form_eV": {"r²SCAN": 0.31}}, {"form": "D", "Sb": {"height_A": -1.04, "neighbours_A": {"Mo": [2.64, 2.74, 2.76, 2.76], "Si": [2.71, 2.72, 2.73, 2.76, 2.84, 2.86]}, "next_atom_beyond_those_A": 3.18, "Voronoi_volume_A3": 15.7, "from_the_nearest_Si_site_A": 0.13, "Bader_charge_e": -0.03}, "emptiest_Si_site_before_it_was_emptied": {"height_A": -1.12, "neighbours_A": {"Si": [2.46, 2.57, 2.65, 2.66, 2.7], "Mo": [2.56, 2.59, 2.61, 2.67]}, "next_atom_beyond_those_A": 3.21, "Voronoi_volume_A3": 14.3}, "nearest_atom_to_that_site_now_A": 2.38, "Sb_to_that_A": 4.38, "over_the_lowest_form_eV": {"r²SCAN": 0.74}}, {"form": "E", "Sb": {"height_A": -1.04, "neighbours_A": {"Mo": [2.65, 2.67, 2.72, 2.78], "Si": [2.71, 2.72, 2.74, 2.76, 2.81, 2.93, 3.2, 3.32], "C": [3.24]}, "next_atom_beyond_those_A": 3.34, "Voronoi_volume_A3": 15.6, "from_the_nearest_Si_site_A": 0.12, "Bader_charge_e": 0.01}, "emptiest_Si_site_before_it_was_emptied": {"height_A": -1.26, "neighbours_A": {"Si": [2.56, 2.58, 2.63, 2.65, 2.72], "Mo": [2.58, 2.58, 2.59, 2.62]}, "next_atom_beyond_those_A": 3.12, "Voronoi_volume_A3": 14.2}, "nearest_atom_to_that_site_now_A": 2.44, "Sb_to_that_A": 5.11, "over_the_lowest_form_eV": {"r²SCAN": 0.86}}, {"form": "F", "Sb": {"height_A": -1.07, "neighbours_A": {"Si": [2.65, 2.77, 2.81, 2.88, 3.11, 3.28], "Mo": [2.65, 2.71, 2.73, 2.76], "C": [3.21]}, "next_atom_beyond_those_A": 3.33, "Voronoi_volume_A3": 17.6, "from_the_nearest_Si_site_A": 0.29, "Bader_charge_e": -0.16}, "emptiest_Si_site_before_it_was_emptied": {"height_A": -1.04, "neighbours_A": {"Si": [2.34, 2.62, 2.66, 2.67, 2.7], "Mo": [2.61, 2.62, 2.69, 2.71]}, "next_atom_beyond_those_A": 3.28, "Voronoi_volume_A3": 14.3}, "nearest_atom_to_that_site_now_A": 2.29, "Sb_to_that_A": 2.48, "over_the_lowest_form_eV": {"r²SCAN": 1.0}}], "main_hops": [{"hop": 1, "between_forms": ["one that isn't listed", "one that isn't listed"], "atoms_that_move_A": [["Si", 2.49]], "Si_at_the_top": {"height_A": -1.41, "neighbours_A": {"Mo": [2.31, 2.33], "Si": [2.45, 2.49]}, "next_atom_beyond_those_A": 2.97, "Voronoi_volume_A3": 17.6, "Bader_charge_e": 0.05}, "top_over_the_lowest_form_eV": {"r²SCAN": 1.85}}, {"hop": 2, "between_forms": ["C", "F"], "atoms_that_move_A": [["Sb", 2.29]], "Sb_at_the_top": {"height_A": -0.89, "neighbours_A": {"Mo": [2.56, 2.57, 2.7], "Si": [2.67, 2.8, 3.09], "C": [2.94]}, "next_atom_beyond_those_A": 3.23, "Voronoi_volume_A3": 19.3, "Bader_charge_e": -0.2}, "top_over_its_two_ends_eV": {"r²SCAN": [1.55, 0.86]}, "top_over_the_lowest_form_eV": {"r²SCAN": 1.86}}, {"hop": 3, "between_forms": ["one that isn't listed", "one that isn't listed"], "atoms_that_move_A": [["Si", 2.83], ["Si", 2.74]], "Si_at_the_top": {"height_A": -1.4, "neighbours_A": {"Mo": [2.39, 2.43], "Si": [2.45, 2.52]}, "next_atom_beyond_those_A": 2.82, "Voronoi_volume_A3": 17.2, "Bader_charge_e": 0.03}, "top_over_the_lowest_form_eV": {"r²SCAN": 1.86}}, {"hop": 4, "between_forms": ["E", "D"], "atoms_that_move_A": [["Si", 2.66]], "Si_at_the_top": {"height_A": -1.02, "neighbours_A": {"Mo": [2.34, 2.35, 2.58], "Si": [2.67, 2.86]}, "next_atom_beyond_those_A": 3.03, "Voronoi_volume_A3": 17.2, "Bader_charge_e": -0.16}, "top_over_its_two_ends_eV": {"r²SCAN": [1.08, 1.19]}, "top_over_the_lowest_form_eV": {"r²SCAN": 1.94}}], "lowest_route_along_[-111]": {"hops_in_a_repeat": 27, "repeat_A": {"[-111]": 4.5, "the normal to [-111]": 7.84}, "highest_hop": 4, "migration_barrier_eV": {"r²SCAN": 1.94, "PBEsol": 1.7, "RPBE": 1.71}}, "lowest_route_along_the_normal_to_[-111]": {"hops_in_a_repeat": 27, "repeat_A": {"[-111]": 4.5, "the normal to [-111]": 7.84}, "highest_hop": 4, "migration_barrier_eV": {"r²SCAN": 1.94, "PBEsol": 1.7, "RPBE": 1.71}}}], "result": {"in the perfect crystal": {"migration_barrier_eV": {"r²SCAN": 0.97, "PBEsol": 0.97, "RPBE": 0.89}}, "along [-111]": {"migration_barrier_eV": {"r²SCAN": 1.94, "PBEsol": 1.7, "RPBE": 1.71}}, "along the normal to [-111]": {"migration_barrier_eV": {"r²SCAN": 1.94, "PBEsol": 1.7, "RPBE": 1.71}}, "segregation_energy_eV_negative_if_bound": {"r²SCAN": -1.22, "PBEsol": -1.03, "RPBE": -1.08}, "easiest_top_over_the_lowest_state_in_the_perfect_crystal_eV": {"r²SCAN": 0.71, "PBEsol": 0.67, "RPBE": 0.64}, "easiest_direction_less_the_perfect_crystal_eV": {"r²SCAN": 0.97, "PBEsol": 0.72, "RPBE": 0.82}, "agreement": "The methods agree on the sign. In r²SCAN, PBEsol and RPBE the migration barrier is higher along the interface. They span 0.25 eV, or 26% of the largest.", "with_the_segregation_energy_counted": {"about": "That difference plus the segregation energy is the change in the activation energy of the flux that this defect carries, while it's dilute and in equilibrium with the perfect crystal. A strongly bound one soon fills its sites, and then gains less. Another defect may carry more.", "easiest_direction_less_the_perfect_crystal_eV": {"r²SCAN": -0.25, "PBEsol": -0.3, "RPBE": -0.25}, "agreement": "The methods agree on the sign. In r²SCAN, PBEsol and RPBE that flux has a lower activation energy along the interface. They span 0.05 eV, or 17% of the largest."}, "log10_rates": {"about": "The common logarithm of (kT/h) exp(−E/kT), per second, with that migration barrier as E. The prefactor is assumed, and entropies and correlation are left out, so it may be off by a few powers of ten. It's for a defect that is already there.", "at_100_C": {"easiest direction": {"r²SCAN": -13.3, "PBEsol": -10.1, "RPBE": -10.2, "spread": 3.2}, "perfect crystal": {"r²SCAN": -0.2, "PBEsol": -0.2, "RPBE": 0.9, "spread": 1.1}}, "at_400_C": {"easiest direction": {"r²SCAN": -1.4, "PBEsol": 0.4, "RPBE": 0.3, "spread": 1.8}, "perfect crystal": {"r²SCAN": 5.9, "PBEsol": 5.9, "RPBE": 6.5, "spread": 0.6}}}}, "structures": {"of": "Sb in place of Si, with one Si vacancy, at the interface, relaxed in r²SCAN", "cell_A": [[9.0347, 0.0, 0.0], [4.4959, 7.8367, 0.0], [-0.4958, 0.0552, 24.0466]], "interface_at_z_A": 12.02, "symbols": "Mo Mo Mo Mo C C C C C C C C C Si Si Si Si Si Si Si Si Si Si Si Si Si Si Si Si Si Mo Mo Mo Mo Mo Mo Mo Mo Mo Mo Mo Mo Mo Mo Mo Mo Mo Mo Mo Mo C C C C C C C C C C C C C C C C C C C C C C C C C C C Si Si Si Si Si Si Si Si Si Si Si Si Si Si Si Si Si Si Si Si Si Si Si Si Si Si Si Si Si Si Si Si Si Si Si Si Si Si Si Si Si Si Si Si Si Si Si Si Si Si Si Si Si Si Si Si Si Si Si Si Si Si Si Si Si Sb", "lowest_form_A": [[0.6, 0.37, 23.58], [5.13, 0.35, 23.55], [2.84, 4.3, 23.55], [7.38, 4.29, 23.73], [2.94, 1.72, 21.39], [5.98, 6.99, 21.56], [4.38, 4.33, 21.5], [9.02, 1.74, 21.56], [11.99, 6.96, 21.32], [10.52, 4.35, 21.49], [5.92, 1.68, 21.5], [8.99, 6.99, 21.49], [7.46, 4.34, 21.49], [2.88, 1.68, 23.28], [9.58, 2.96, 23.5], [7.33, 1.66, 23.64], [5.14, 2.99, 23.62], [5.07, 5.56, 23.64], [11.91, 6.91, 23.2], [9.64, 5.6, 23.67], [7.32, 6.86, 23.5], [4.45, 2.6, 20.82], [7.48, 7.83, 20.81], [5.95, 5.2, 20.93], [1.46, 2.62, 20.82], [4.48, 7.85, 20.84], [2.94, 5.21, 20.77], [7.46, 2.6, 20.94], [10.46, 7.82, 20.77], [8.96, 5.22, 20.91], [6.73, 6.15, 1.8], [11.25, 6.15, 1.8], [4.47, 2.23, 1.77], [9.0, 2.24, 1.8], [7.86, 4.16, 4.06], [3.35, 4.16, 4.03], [5.61, 0.24, 4.03], [1.1, 0.24, 4.03], [9.01, 2.17, 6.28], [4.49, 2.16, 6.26], [11.25, 6.09, 6.27], [6.74, 6.09, 6.29], [1.09, 0.19, 8.56], [5.64, 0.19, 8.44], [3.34, 4.08, 8.47], [7.89, 4.08, 8.58], [6.7, 5.99, 10.75], [11.36, 5.87, 10.71], [4.44, 2.24, 10.65], [9.01, 2.09, 10.94], [7.49, 4.43, 13.94], [6.0, 1.85, 13.93], [8.96, 7.05, 13.8], [4.48, 4.44, 13.82], [2.94, 1.81, 13.85], [5.96, 7.06, 13.95], [10.48, 4.42, 13.89], [8.99, 1.82, 14.04], [12.01, 7.05, 13.94], [7.47, 6.14, 16.44], [5.97, 3.55, 16.45], [4.47, 0.92, 16.39], [4.47, 6.14, 16.43], [2.97, 3.53, 16.38], [1.48, 0.92, 16.45], [10.47, 6.14, 16.4], [8.98, 3.55, 16.48], [7.48, 0.92, 16.47], [7.47, 7.85, 18.94], [5.95, 5.25, 19.0], [4.46, 2.63, 18.93], [4.47, 7.87, 18.95], [2.94, 5.24, 18.89], [1.45, 2.64, 18.94], [10.46, 7.86, 18.9], [8.98, 5.25, 19.0], [7.47, 2.62, 19.01], [8.99, 7.48, 1.73], [2.21, 0.92, 1.7], [4.48, 7.47, 1.7], [6.73, 0.9, 1.76], [6.74, 3.54, 1.82], [4.44, 4.85, 1.76], [2.24, 3.54, 1.73], [8.99, 4.85, 1.82], [10.14, 5.48, 4.02], [7.85, 6.77, 4.02], [5.61, 5.47, 4.02], [12.37, 6.77, 4.03], [7.88, 1.55, 4.02], [5.59, 2.84, 4.02], [3.36, 1.55, 4.0], [10.12, 2.85, 4.02], [2.23, 3.48, 6.28], [8.99, 4.78, 6.31], [6.75, 3.48, 6.28], [4.46, 4.77, 6.28], [4.48, 7.4, 6.28], [6.74, 0.85, 6.28], [8.99, 7.39, 6.27], [2.22, 0.85, 6.29], [3.37, 1.46, 8.53], [10.12, 2.77, 8.59], [7.9, 1.49, 8.51], [5.61, 2.8, 8.53], [5.63, 5.42, 8.54], [12.38, 6.69, 8.55], [10.12, 5.42, 8.58], [7.9, 6.72, 8.61], [6.79, 8.61, 10.75], [4.54, 7.24, 10.86], [6.71, 3.49, 10.83], [4.49, 4.71, 10.71], [2.24, 3.37, 10.82], [9.05, 4.68, 10.83], [8.97, 5.28, 13.23], [7.54, 2.7, 13.3], [10.51, 7.94, 13.4], [6.03, 5.34, 13.2], [4.47, 2.68, 13.16], [7.42, 7.9, 13.2], [2.94, 5.32, 13.17], [1.4, 2.68, 13.27], [4.47, 7.95, 13.32], [8.96, 7.02, 15.76], [7.48, 4.41, 15.82], [5.99, 1.82, 15.81], [5.96, 7.03, 15.82], [4.47, 4.42, 15.74], [2.96, 1.79, 15.75], [12.0, 7.02, 15.82], [10.48, 4.4, 15.78], [8.99, 1.8, 15.88], [4.47, 0.9, 18.28], [7.47, 6.11, 18.34], [5.97, 3.52, 18.35], [1.47, 0.9, 18.32], [4.46, 6.12, 18.32], [2.96, 3.51, 18.28], [7.48, 0.9, 18.34], [10.47, 6.12, 18.29], [8.97, 3.52, 18.36], [6.56, 0.68, 10.93]], "top_of_the_easiest_route_A": [[0.6, 0.37, 23.58], [5.13, 0.35, 23.55], [2.84, 4.3, 23.55], [7.38, 4.29, 23.73], [2.94, 1.72, 21.39], [5.98, 6.99, 21.56], [4.38, 4.33, 21.5], [9.02, 1.74, 21.56], [11.99, 6.96, 21.32], [10.52, 4.35, 21.49], [5.92, 1.68, 21.5], [8.99, 6.99, 21.49], [7.46, 4.34, 21.49], [2.88, 1.68, 23.28], [9.58, 2.96, 23.5], [7.33, 1.66, 23.64], [5.14, 2.99, 23.62], [5.07, 5.56, 23.64], [11.91, 6.91, 23.2], [9.64, 5.6, 23.67], [7.32, 6.86, 23.5], [4.45, 2.6, 20.82], [7.48, 7.83, 20.81], [5.95, 5.2, 20.93], [1.46, 2.62, 20.82], [4.48, 7.85, 20.84], [2.94, 5.21, 20.77], [7.46, 2.6, 20.94], [10.46, 7.82, 20.77], [8.96, 5.22, 20.91], [6.72, 6.19, 1.8], [11.25, 6.19, 1.8], [4.47, 2.26, 1.77], [8.99, 2.27, 1.8], [7.86, 4.23, 4.05], [3.34, 4.23, 4.03], [5.61, 0.31, 4.03], [1.09, 0.31, 4.02], [8.99, 2.28, 6.28], [4.47, 2.27, 6.26], [11.24, 6.2, 6.28], [6.72, 6.18, 6.27], [1.09, 0.32, 8.48], [5.61, 0.32, 8.49], [3.32, 4.24, 8.5], [7.87, 4.23, 8.53], [6.79, 6.17, 10.78], [11.22, 6.19, 10.76], [4.41, 2.27, 10.62], [9.05, 2.31, 10.88], [7.48, 4.37, 13.99], [5.99, 1.71, 13.85], [8.97, 6.95, 13.85], [4.47, 4.34, 13.81], [2.93, 1.7, 13.8], [5.93, 6.98, 13.99], [10.5, 4.34, 13.92], [8.99, 1.77, 14.07], [12.02, 6.98, 13.87], [7.47, 6.09, 16.46], [5.96, 3.47, 16.43], [4.46, 0.86, 16.38], [4.45, 6.07, 16.43], [2.96, 3.46, 16.38], [1.47, 0.87, 16.46], [10.48, 6.09, 16.39], [8.98, 3.5, 16.5], [7.47, 0.86, 16.45], [7.46, 7.82, 18.94], [5.94, 5.22, 19.0], [4.46, 2.6, 18.94], [4.46, 7.83, 18.95], [2.94, 5.21, 18.9], [1.45, 2.61, 18.95], [10.46, 7.82, 18.9], [8.98, 5.23, 19.0], [7.47, 2.59, 19.01], [8.98, 7.51, 1.73], [2.2, 0.95, 1.7], [4.48, 7.5, 1.71], [6.72, 0.93, 1.77], [6.74, 3.58, 1.82], [4.43, 4.88, 1.76], [2.23, 3.57, 1.73], [8.99, 4.88, 1.82], [10.13, 5.55, 4.02], [7.84, 6.84, 4.02], [5.6, 5.54, 4.02], [12.36, 6.84, 4.03], [7.88, 1.62, 4.02], [5.58, 2.91, 4.02], [3.35, 1.62, 4.0], [10.11, 2.92, 4.03], [2.21, 3.58, 6.29], [8.98, 4.88, 6.3], [6.74, 3.58, 6.29], [4.45, 4.88, 6.28], [4.46, 7.5, 6.3], [6.73, 0.96, 6.28], [8.98, 7.5, 6.28], [2.2, 0.96, 6.28], [3.3, 1.6, 8.51], [10.1, 2.91, 8.6], [7.89, 1.61, 8.57], [5.56, 2.92, 8.49], [5.61, 5.56, 8.57], [12.39, 6.86, 8.63], [10.13, 5.55, 8.58], [7.85, 6.84, 8.54], [8.96, 7.58, 10.72], [6.05, 8.38, 11.0], [6.73, 0.85, 10.73], [4.38, 5.06, 10.71], [2.26, 3.59, 10.79], [9.09, 4.97, 10.94], [8.98, 5.18, 13.29], [7.53, 2.63, 13.39], [10.5, 7.79, 13.16], [6.01, 5.28, 13.26], [4.46, 2.58, 13.13], [7.41, 7.75, 13.21], [2.93, 5.23, 13.17], [1.39, 2.6, 13.23], [4.48, 7.92, 13.36], [8.96, 6.96, 15.76], [7.48, 4.35, 15.85], [5.98, 1.73, 15.77], [5.95, 6.96, 15.85], [4.47, 4.34, 15.74], [2.95, 1.72, 15.72], [12.0, 6.96, 15.79], [10.49, 4.34, 15.79], [8.99, 1.75, 15.9], [4.46, 0.86, 18.28], [7.46, 6.08, 18.35], [5.96, 3.47, 18.34], [1.47, 0.87, 18.32], [4.45, 6.08, 18.32], [2.96, 3.47, 18.28], [7.48, 0.86, 18.33], [10.47, 6.08, 18.29], [8.97, 3.49, 18.37], [6.65, 3.54, 10.98]]}, "run_times": ["search for forms and paths on the learned potential PET-MAD, 2 runs (143 atoms): 43 to 2,261 s each on 16 vCPUs (AMD EPYC, AMD EPYC 9755).", "r²SCAN relaxations of forms, paths and saddles in the DFT code, 11 runs (143 atoms): 25 to 233 s each on one H100.", "force constants on the learned potential PET-MAD, from which DFT's optimiser starts, 9 runs (143 atoms): 33 to 332 s each on 8 vCPUs (AMD EPYC, AMD EPYC 9755, Intel Xeon).", "search for forms and paths on the learned potential PET-MAD, 11 runs (80 to 143 atoms): 2 to 189 s each on 8 vCPUs (AMD EPYC, AMD EPYC 9755, Intel Xeon).", "r²SCAN single point, with a search for lower electronic states, in the DFT code, 12 runs (143 to 432 atoms): 33 to 69 s each on one H100.", "PBEsol stresses of the perfect crystal, for its lattice, in the DFT code (3 atoms): 20 s on 16 vCPUs (AMD EPYC).", "PBEsol single point, with a search for lower electronic states, in the DFT code, 4 runs (143 to 432 atoms): 18 to 35 s each on one H100.", "RPBE stresses of the perfect crystal, for its lattice, in the DFT code (3 atoms): 19 s on 16 vCPUs (AMD EPYC).", "RPBE single point, with a search for lower electronic states, in the DFT code, 4 runs (143 to 432 atoms): 19 to 32 s each on one H100.", "r²SCAN single point, with a search for lower electronic states, in the DFT code (144 atoms): 37 s on one H200.", "PBEsol single point, with a search for lower electronic states, in the DFT code (144 atoms): 16 s on one H200.", "RPBE single point, with a search for lower electronic states, in the DFT code (144 atoms): 18 s on one H200.", "r²SCAN relaxations of forms, paths and saddles in the DFT code, 4 runs (80 atoms): 147 to 404 s each on 8 vCPUs (AMD EPYC 9755, Intel Xeon Platinum 8488C).", "r²SCAN single point, with a search for lower electronic states, in the DFT code, 7 runs (80 to 81 atoms): 231 to 679 s each on 8 vCPUs (AMD EPYC, AMD EPYC 9755, Intel Xeon).", "PBEsol single point, with a search for lower electronic states, in the DFT code, 5 runs (80 to 81 atoms): 78 to 181 s each on 8 vCPUs (AMD EPYC, AMD EPYC 9755).", "RPBE single point, with a search for lower electronic states, in the DFT code, 5 runs (80 to 81 atoms): 99 to 194 s each on 8 vCPUs (AMD EPYC, AMD EPYC 9755).", "r²SCAN relaxation (80 atoms): 69 s on 8 vCPUs (AMD EPYC 9755).", "rev-vdW-DF2 stresses of the perfect crystal, for its lattice, in the DFT code (3 atoms): 36 s on 16 vCPUs (Intel Xeon).", "rev-vdW-DF2 single point, with a search for lower electronic states, in the DFT code, 2 runs (80 to 81 atoms): 112 to 171 s each on 8 vCPUs (AMD EPYC, AMD EPYC 9755).", "r²SCAN relaxation (431 atoms): 15 s on one H100.", "rev-vdW-DF2 single point, with a search for lower electronic states, in the DFT code, 2 runs (431 to 432 atoms): 26 to 34 s each on one H100."]}